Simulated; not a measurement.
{"material": "amorphous Si₄₄Y₄₂La₁₄ oxynitride with 36% N", "family": "silicate, aluminate and oxynitride glasses", "design": {"Al": 0, "Mg": 0, "Sr": 0, "La": 14, "Y": 42, "Sc": 0, "Ta": 0, "Ti": 0, "nitrogen": 36}, "nominal_atomic_percent": {"Si": 17.9, "Y": 17.09, "La": 5.7, "O": 37.96, "N": 21.35}, "method": "One small cell of this glass, which a learned potential quenched from the melt. r²SCAN in the DFT code relaxed the atoms without spin, in a cell whose volume the potential had set, and HSE06 was run on the result. A gap lies between a cell's highest filled and lowest empty levels at Γ, so tail and defect states count. The formation energy is from the elements' crystals and O₂ and N₂ molecules, with no correction. The quench is many orders of magnitude faster than any real melt's, and the glass has no hydrogen or pores, so a deposited film may be denser or lighter. This composition may crystallise, unmix or lose nitrogen when it is really melted.", "check_against_measurements": "None of these values has been checked against measurements.", "atoms_in_the_cell": {"La": 4, "N": 18, "O": 30, "Si": 15, "Y": 14}, "shows_crystalline_order": false, "formation_energy_ev_per_atom": -2.654, "r2scan_gap_ev": 3.507, "hse06_gap_ev": 4.39, "relaxation": {"converged": true, "steps": 7, "energy_change_ev": -0.155, "largest_force_left_ev_per_angstrom": 0.06}, "structure_from_the_learned_potential": {"cubic_cell_side_angstrom": 10.343, "positions_angstrom": {"La": [[5.383, 8.543, 7.781], [7.585, 8.004, 1.28], [3.785, 3.078, 1.297], [7.857, 0.59, 9.269]], "N": [[1.134, 0.457, 7.281], [3.475, 6.902, 8.995], [8.957, 4.607, 7.525], [2.316, 8.175, 6.7], [2.65, 6.883, 4.193], [5.518, 8.226, 10.294], [1.196, 6.801, 1.892], [10.027, 8.829, 2.929], [8.156, 1.928, 6.889], [6.077, 1.863, 4.765], [4.834, 8.73, 5.195], [7.623, 9.494, 4.404], [0.688, 6.306, 8.181], [7.986, 3.756, 3.977], [2.282, 9.751, 4.719], [0.755, 3.798, 9.377], [5.528, 0.935, 7.55], [9.425, 3.588, 1.35]], "O": [[2.965, 4.795, 2.589], [5.228, 5.346, 10.327], [1.508, 2.323, 1.227], [8.802, 5.909, 2.431], [5.474, 1.07, 0.025], [6.427, 7.267, 3.449], [8.274, 6.173, 10.016], [0.141, 4.542, 3.941], [3.601, 2.824, 6.289], [1.729, 2.292, 4.46], [3.06, 5.562, 6.831], [6.137, 3.009, 2.243], [8.81, 6.673, 5.56], [5.259, 4.475, 4.364], [1.86, 9.516, 1.287], [6.364, 3.602, 6.949], [3.302, 0.398, 9.251], [3.807, 7.117, 1.526], [7.411, 3.127, 9.298], [5.706, 9.668, 2.717], [4.057, 2.883, 9.066], [9.558, 0.897, 3.965], [10.163, 1.281, 9.966], [7.673, 8.864, 8.279], [0.981, 3.85, 6.66], [7.948, 10.248, 1.1], [6.285, 6.397, 7.186], [10.221, 8.306, 0.161], [10.163, 9.05, 5.585], [3.61, 1.162, 2.608]], "Si": [[6.304, 3.337, 3.879], [0.26, 4.637, 7.935], [2.323, 6.758, 7.737], [4.673, 1.333, 8.973], [6.471, 1.896, 6.441], [3.167, 8.266, 5.078], [0.664, 8.393, 1.621], [7.87, 3.396, 7.746], [4.5, 6.879, 0.01], [1.329, 9.576, 6.159], [6.124, 8.764, 4.055], [2.717, 6.415, 2.552], [9.272, 9.603, 4.271], [0.218, 2.75, 0.307], [9.205, 4.371, 2.892]], "Y": [[1.361, 0.809, 2.929], [4.248, 9.77, 1.12], [0.034, 5.851, 0.221], [8.61, 6.94, 7.753], [3.839, 1.117, 4.906], [2.698, 4.347, 4.926], [2.156, 2.363, 7.811], [7.271, 4.45, 0.609], [9.864, 2.71, 5.335], [7.34, 0.928, 2.88], [0.09, 6.843, 4.163], [6.887, 5.896, 5.068], [1.176, 9.916, 9.364], [4.786, 4.861, 7.99]]}}, "structure_relaxed_by_dft": {"cubic_cell_side_angstrom": 10.343, "positions_angstrom": {"La": [[5.371, 8.568, 7.775], [7.588, 8.019, 1.257], [3.803, 3.081, 1.291], [7.835, 0.594, 9.226]], "N": [[1.114, 0.411, 7.315], [3.48, 6.831, 9.001], [8.961, 4.597, 7.458], [2.342, 8.146, 6.693], [2.674, 6.86, 4.209], [5.508, 8.234, 10.289], [1.188, 6.801, 1.922], [10.066, 8.853, 2.963], [8.148, 1.921, 6.922], [6.093, 1.846, 4.794], [4.835, 8.761, 5.196], [7.619, 9.486, 4.362], [0.684, 6.295, 8.137], [7.998, 3.75, 3.968], [2.275, 9.738, 4.731], [0.738, 3.822, 9.365], [5.554, 0.932, 7.596], [9.479, 3.635, 1.334]], "O": [[2.947, 4.786, 2.568], [5.235, 5.362, 0.041], [1.542, 2.28, 1.166], [8.739, 5.892, 2.387], [5.464, 1.076, 0.052], [6.391, 7.275, 3.422], [8.296, 6.167, 9.992], [0.137, 4.58, 3.935], [3.586, 2.763, 6.251], [1.677, 2.316, 4.44], [3.068, 5.519, 6.839], [6.139, 2.967, 2.254], [8.781, 6.694, 5.521], [5.266, 4.44, 4.347], [1.885, 9.508, 1.308], [6.349, 3.599, 6.975], [3.291, 0.432, 9.261], [3.798, 7.13, 1.543], [7.44, 3.169, 9.308], [5.696, 9.697, 2.72], [4.069, 2.898, 9.063], [9.538, 0.901, 4.012], [10.137, 1.312, 9.946], [7.664, 8.858, 8.283], [0.99, 3.833, 6.659], [7.971, 10.255, 1.078], [6.304, 6.413, 7.174], [10.248, 8.324, 0.177], [10.156, 9.036, 5.605], [3.589, 1.186, 2.637]], "Si": [[6.315, 3.298, 3.887], [0.246, 4.636, 7.909], [2.323, 6.725, 7.727], [4.675, 1.349, 8.996], [6.464, 1.907, 6.465], [3.171, 8.258, 5.077], [0.677, 8.399, 1.648], [7.867, 3.41, 7.739], [4.492, 6.886, 0.033], [1.333, 9.551, 6.176], [6.108, 8.766, 4.039], [2.715, 6.405, 2.566], [9.272, 9.606, 4.298], [0.238, 2.762, 0.293], [9.214, 4.396, 2.89]], "Y": [[1.332, 0.828, 2.944], [4.233, 9.76, 1.131], [0.056, 5.847, 0.205], [8.578, 6.95, 7.709], [3.881, 1.039, 4.871], [2.702, 4.307, 4.921], [2.159, 2.332, 7.785], [7.296, 4.481, 0.622], [9.816, 2.747, 5.349], [7.374, 0.909, 2.849], [0.122, 6.866, 4.196], [6.879, 5.895, 5.036], [1.145, 9.983, 9.431], [4.787, 4.895, 8.028]]}}, "run_times": ["a learned potential's quench at 7 K/ps in LAMMPS, 4 melts to a run, 4 runs (398 to 403 atoms): 3,595 to 3,731 s each on 4 vCPUs (AMD EPYC).", "a learned potential's quench of 6 small cells in LAMMPS (81 atoms): 271 s on 4 vCPUs (AMD EPYC).", "r²SCAN relaxation, 6 runs (79 to 81 atoms): 37 to 117 s each on 16 vCPUs (Intel Xeon).", "r²SCAN single point, 6 runs (79 to 81 atoms): 7 to 13 s each on 16 vCPUs (AMD EPYC, Intel Xeon).", "HSE06 single point, 6 runs (79 to 81 atoms): 31 to 40 s each on 16 vCPUs (Intel Xeon)."]}